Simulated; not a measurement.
{"formula": "Ba4In5", "space_group": "P6_3/mmc", "property": "orbital make-up of the electronic states", "method": {"name": "r²SCAN, with Löwdin's projections of the states", "program": "our DFT code", "known_error": "In our tests on 61 crystals, our DFT code and VASP agreed within 0.05 eV on a centre and 1 point on a share nine times in ten, but another choice of orbitals often changes a share by 10 to 60% of itself, and typically moves a centre by 0.1 eV, or by 0.3 for an early metal's d and 0.7 for a metal's p."}, "notes": ["Our DFT code projects the states on free atoms' orbitals, made orthogonal by Löwdin's method, and our own script averages over energy, so counts and shares are approximate."], "caution": "Some of these results are doubtful; see the notes after them.", "values": {"filled_shells": null, "shares_at_the_fermi_level_percent": null}, "structure": {"cell": {"a": 6.44, "c": 18.445}, "sites": [["Ba", "4e", 0, 0, 0.143], ["Ba", "4f", "1/3", "2/3", 0.0727], ["In", "4f", "1/3", "2/3", 0.6221], ["In", "6h", 0.4938, 0.9876, 0.25]], "relaxed_in": "r²SCAN", "starting_structure": "a guess, made by putting other elements into another crystal's structure, and relaxing or resizing it with learned potentials"}, "ground_state": {"method": "r²SCAN", "program": "our DFT code", "energy_above_hull_meV_per_atom": 41, "magnetic_order": "ferromagnetic", "kind_of_order_is_decided_in_this_method": false}, "notes_on_the_results": {"notes": ["A run for this analysis departs from the ground state's: a moment differs by 0.83 μB. So one of the two isn't converged, or they are in different states. For that reason its figures, which follow, don't count as the crystal's values. Filled states per atom, of the shells that this analysis covers, with their centre, and in brackets their mean energies around the 10% and the 90% mark: Ba 5p, 6.0 electrons at −14.51 eV (−14.92 to −14.22); In 5s, 1.3 electrons at −5.30 eV (−7.98 to −2.70); In 5p, 2.6 electrons at −2.18 eV (−7.30 to −0.60). Energies are from the Fermi level, and states are counted down to −17 eV. A shell may have gaps between its marks, and a little weight in a distant band can pull either one far out.", "A run for this analysis departs from the ground state's: a moment differs by 0.83 μB. So one of the two isn't converged, or they are in different states. For that reason its figures, which follow, don't count as the crystal's values. States at the Fermi level, per eV and per atom of each element: Ba 5d 0.470, In 5s 0.027 and In 5p 0.206. So the states there are 54% Ba 5d, 4% In 5s, 30% In 5p and 12% in other orbitals. The d shell of Ba is wide enough to take in part of its neighbours' states, so its share can be too high. All the states, of both spins, per eV and atom: 0.386 at the Fermi level. Below it they average 0.475 over 0.3 eV and 0.637 over 1.5 eV, and above it 0.506 and 0.719. Averaged over about 0.1 eV, the curve that gives those means has 0.724 at its own Fermi level, so the figures at the Fermi level depend much on how the states are smeared and sampled. Within 1.5 eV of the Fermi level, and averaged over about 0.1 eV, that density is highest (1.18) at −1.15 eV, and stays above half of that from −1.38 to −0.83 eV. It is lowest (0.36) at −0.20 eV.", "The remaining notes are on the crystal's structure and ground state.", "The magnetic order is undecided, since a rougher run with opposed spins, which are slight within the atomic spheres, ended near or below parallel spins and wasn't followed up. DFT often gives a metal weak moments that the real one lacks, so this one's may not be real."]}, "run_times": {"this_property": ["Our DFT code, r²SCAN single point with density of states, 8 runs (18 atoms, 576-point k-mesh for the density of states, spin-polarised): from 2.1 min (147 k-points) to 3.4 min (300 k-points) on 16 vCPUs (AMD EPYC), summing to 22 min.", "Of these, the runs added for the analysis of the shells (methods run: r²SCAN) used 2.8 vCPU-hours.", "Of these, the runs added for the analysis of the Fermi level (methods run: r²SCAN) used 3.0 vCPU-hours.", "A calculation may also rest on runs that weren't added for it."]}}